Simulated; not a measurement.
{"formula": "PaAt4", "space_group": "C2/m", "property": "orbital make-up of the electronic states", "method": {"name": "r²SCAN+rVV10, with Löwdin's projections of the states", "program": "our DFT code", "known_error": "In our tests on 61 crystals, our DFT code and VASP agreed within 0.05 eV on a centre and 1 point on a share nine times in ten, but another choice of orbitals often changes a share by 10 to 60% of itself, and typically moves a centre by 0.1 eV, or by 0.3 for an early metal's d and 0.7 for a metal's p."}, "notes": ["Our DFT code projects the states on free atoms' orbitals, made orthogonal by Löwdin's method, and our own script averages over energy, so counts and shares are approximate.", "A shell's centre is the mean energy of the middle 80% of its filled states, over all its element's atoms, and its marks are the means around their 10% and 90% points. Its count includes its share of the bonds, so a formally empty shell has one too.", "Energies are from the valence-band top, and states are counted down to −12 eV, or −17 for Pa 6d and At 6p. A shell may have gaps between its marks, so its centre is a mean and needn't be a level. Weight in a distant band can pull a mark far out, and the centre too.", "In reality the 5f states of Pa are much changed by spin–orbit coupling and by correlation, which are left out, so their figures are only a rough guide.", "The shares of the highest filled and the lowest empty state are means over any states that are degenerate with them. Those within 0.3 eV can differ, since a flatter band nearby can outweigh that state.", "The rest of the states lies in shells that aren't named, such as most elements' outer s, or in no orbital, as between the atoms. Most metals' empty p shells aren't projected on, so their neighbours' counts and shares take in part of that weight.", "The d shell of Pa is wide enough to take in part of the neighbours' states, so its weight in the filled states can be too high.", "These states are calculated without spin–orbit coupling, which would split At 6p.", "The remaining notes are on the crystal's structure and ground state.", "Nearly all the compounds of At from which the hull is built are copies of like elements' compounds, so a missing competing phase is likelier than usual.", "Few compounds of Pa have been made, so a missing competing phase is likelier than usual.", "Spin–orbit coupling, left out unless a result names it, is strong in At. In our r²SCAN tests it raised four astatides' formation energies by 0.2 eV per At atom, lowered KAtF₄'s by as much, and narrowed the astatides' gaps by up to 0.9 eV.", "A partly filled 5f shell has several states in r²SCAN, and a calculation can end in one that is up to 0.1 eV per atom above the lowest, with another gap and another ranking of the magnetic orders.", "With moments on an open 5f shell, the gap in r²SCAN+rVV10 was typically one to two thirds of HSE06's in our tests, both without spin–orbit coupling, which may narrow them.", "With spin–orbit coupling a gap in r²SCAN+rVV10 is usually too narrow, so it needn't be nearer the real one than the gap without.", "r²SCAN+rVV10 can choose the wrong magnetic order, or give one to a crystal that really has none."], "caution": "The crystal's structure or ground state is in some doubt; see the notes after the results.", "structure": {"cell": {"a": 12.179, "b": 9.857, "c": 7.907, "beta": 94.89}, "sites": [["Pa", "4i", 0.1968, 0, 0.4421], ["At", "4i", 0.0574, 0, 0.7642], ["At", "4i", 0.3326, 0, 0.1406], ["At", "8j", 0.131, 0.3093, 0.3349]], "relaxed_in": "r²SCAN+rVV10", "starting_structure": "a guess, made by putting other elements into another crystal's structure, with its cell estimated from like compounds, by learned potentials and a fit to DFT's volumes"}, "values": {"filled_shells": {"Pa 6d": {"electrons_per_atom": 2.5, "centre_eV": -3.49, "lower_mark_eV": -11.9, "upper_mark_eV": -1.6}, "Pa 5f": {"electrons_per_atom": 1.8, "centre_eV": -0.76, "lower_mark_eV": -2.4, "upper_mark_eV": 0.0}, "At 6p": {"electrons_per_atom": 5.1, "centre_eV": -2.36, "lower_mark_eV": -3.8, "upper_mark_eV": -1.2}}, "shares_within_0.3_eV_of_the_valence_band_top_percent": {"Pa 5f": 95, "At 6p": 4}, "shares_within_0.3_eV_of_the_conduction_band_bottom_percent": {"Pa 5f": 89, "At 6p": 6, "Pa 6d": 4, "the rest": 1}, "shares_of_the_highest_filled_state_percent": {"Pa 5f": 94, "At 6p": 5, "Pa 6d": 1}, "shares_of_the_lowest_empty_state_percent": {"Pa 5f": 93, "Pa 6d": 4, "At 6p": 2, "the rest": 1}}, "ground_state": {"method": "r²SCAN+rVV10", "program": "our DFT code", "energy_above_hull_meV_per_atom": 5, "magnetic_order": "antiferromagnetic", "kind_of_order_is_decided_in_this_method": false}, "notes_on_the_results": {"notes": ["The remaining notes are on the crystal's structure and ground state.", "The crystal lies 5 meV per atom above another structure of this formula, one built by analogy with a form of ThI₄, in space group P2_1/c.", "The ground state's moments on protactinium are the spins alone, without the orbital moments that spin–orbit coupling brings. The real moments on protactinium, and their order, may be quite different, or they may vanish.", "The magnetic order is undecided, since the lowest states are too close to rank with confidence.", "The gap depends on the order: in r²SCAN+rVV10 and on the same k-points, another state, with a net moment of 1.0 μB per formula unit, has a gap that is 0.07 eV narrower.", "The ground state's band edges weren't searched for again with spin–orbit coupling, so its gap with that may be too wide."]}, "run_times": {"this_property": ["Our DFT code, r²SCAN+rVV10 single point with density of states (20 atoms, 36 k-points, 240-point k-mesh for the density of states, spin-polarised): 14 min on 16 vCPUs (Intel Xeon)."]}}